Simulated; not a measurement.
{"material": "R-3c IrF₃(01-12) on F-43m GaP(110)", "family": "junctions of semiconductors and insulators", "design": {"substrate": "GaP", "film": "IrF3", "fit": 1}, "method": "One abrupt interface between two stoichiometric slabs in vacuum, at 0 K, with the film strained to the substrate. Indices are on the axes of each space group's standard setting. Each crystal was relaxed beforehand in r²SCAN+rVV10 in VASP. The learned potential PET-MAD ranked its faces and endings, and with D3 chose the arrangement, and but for magnetic metals and some other magnets set the film's thinning and inner displacements and each slab's far face, which DFT holds as they are. r²SCAN+rVV10 in our DFT code (PAW, 480 eV, dipole correction) relaxed up to 6 Å on each side of the interface, and the same atoms of each slab alone, for up to three pairs of endings. The values are those of the pair with the highest work of separation less the cost of its two cuts, which is the potential's less what the bare slabs gain in DFT. Band edges are those of the unstrained bulk crystals in HSE06, plus any spin–orbit shift from r²SCAN in VASP, lined up by the atoms' potentials in each slab's middle, and followed to the interface along any field there.", "check_against_measurements": {"summary": "The valence offsets were compared with published measurements on 103 pairs, whatever face was measured, and the conduction offsets on 40, many of them derived from measured gaps. They were 0.91 and 0.93 eV off (root mean square). Half of the valence offsets were within 0.38 eV, but 19 missed by over 1 eV, and the worst by 3.9 eV. Sorted afterwards, those with a face that is said to be made neutral by a partly filled plane, or with a warning of a field, did no better than predicting no change, and those with a gap of over 6 eV were about 1.2 eV off. The work and the dipole are unchecked. About a fifth of the library was added after this comparison: most of its magnets, ordered alloys and semimetals, every crystal of over 24 atoms, and those with Pr, Nd or a noble gas.", "properties": {"valence offset": {"bar": "missed, with a mean error in a change of 0.92 eV, against a bar of 0.35 and 1.76 for predicting no change", "least_change_taken_as_resolved": "0.95 eV"}, "conduction offset": {"bar": "missed, with a mean error in a change of 0.70 eV, against a bar of 0.35 and 1.42 for predicting no change", "least_change_taken_as_resolved": "0.95 eV"}}}, "known_limit": "Our DFT code often warns that a k-mesh, which is shifted off Γ, lacks the crystal's symmetry. For 107 bulk crystals with that warning, the HSE06 gaps were within 0.1 eV of VASP's. Its effect on the slabs is untested.", "warnings": ["Nothing tests how far the two crystals would react in time, or whether this interface could be grown. Other faces, endings or oxygen contents can give very different values."], "caution": "Some of these results are doubtful; see the notes after them.", "substrate": {"formula": "GaP", "space_group": "F-43m", "lattice_lengths_A": [5.434, 5.434, 5.434], "face": "(110)", "cells_in_the_ending": 1, "outer_planes_before_relaxing": "GaP, GaP at 1.9 Å", "on_the_relaxed_bare_face": "each element's outermost atom lies at a depth of 0.0 Å for P and 0.6 Å for Ga", "hse06_gap_eV": 2.21, "r2scan_rvv10_gap_without_spin_orbit_coupling_eV": 1.79, "spin_orbit_coupling_included": true, "bare_ionisation_energy_eV": 5.75, "bare_electron_affinity_eV": 3.53}, "film": {"formula": "IrF3", "space_group": "R-3c", "lattice_lengths_A": [4.888, 4.888, 13.604], "face": "(01-12)", "cells_in_the_ending": 1, "outer_planes_before_relaxing": "F, F₂ at 1.2 Å, Ir₂ at 1.8 Å, F₂ at 2.4 Å (the cut goes through a plane of F₂, and leaves it partly filled, with F)", "on_the_relaxed_bare_face": "each element's outermost atom lies at a depth of 0.0 Å for F and 1.7 Å for Ir", "note": "The lattice lengths are the unstrained crystal's, and the bare levels the strained film's.", "hse06_gap_eV": 3.23, "r2scan_rvv10_gap_without_spin_orbit_coupling_eV": 1.74, "spin_orbit_coupling_included": true, "bare_ionisation_energy_eV": 8.26, "bare_electron_affinity_eV": 5.03}, "fit": "3 cells of IrF₃(01-12) on 4 of GaP(110), with [01-1-1] along [001], in 83.5 Å² and 224 atoms; the film is strained by +4.8% and +1.8% in the plane and −0.6% along its normal", "values": {"valence_offset_eV": -0.31, "conduction_offset_eV": 0.71, "work_of_separation_J_per_m2": 1.85, "shortest_distance_across_A": 1.93, "interface_dipole_eV": 2.2, "alignment": "straddling (type I), with the lower conduction edge in GaP and the higher valence edge in GaP"}, "standard_errors": {}, "definitions": {"valence_offset_eV": "The film's valence edge less the substrate's.", "conduction_offset_eV": "The film's conduction edge less the substrate's.", "work_of_separation_J_per_m2": "The energy to part the interface into two relaxed slabs, with the film still strained.", "shortest_distance_across_A": "The shortest distance between an atom of the substrate and one of the film.", "interface_dipole_eV": "How far joining raises the film's levels against the substrate's, from where a common vacuum level puts them."}, "search": ["the learned potential PET-MAD, with D3's dispersion, relaxed 32 placings, and has a work of separation of 1.68 J/m² for this one", "GaP ends, before relaxing and in one cell of its face, in GaP, GaP at 1.9 Å", "IrF₃ ends, before relaxing and in one cell of its face, in F, F₂ at 1.2 Å, Ir₂ at 1.8 Å, F₂ at 2.4 Å (the cut goes through a plane of F₂, and leaves it partly filled, with F)"], "other_endings": [], "bonding": "shortest distance across 1.93 Å (F–Ga, the film's atom first); contacts within 1.17 times their covalent radii and 0.7 Å of both atoms' shortest: F–Ga 3.6 per nm² at 1.93–2.05 Å, Ir–P 3.6 per nm² at 2.32–2.43 Å", "structure": {"cell_A": [[0.0, 5.434, 0.0], [-15.371, 0.0, 0.0], [0.0, 0.0, 53.76]], "symbols": "Ga P Ga P Ga P Ga P Ga P Ga P Ga P Ga P Ga P Ga P Ga P Ga P Ga P Ga P Ga P Ga P Ga P Ga P Ga P Ga P Ga P Ga P Ga P Ga P Ga P Ga P Ga P Ga P Ga P Ga P Ga P Ga P Ga P Ga P Ga P Ga P Ga P Ga P Ga P Ga P F F F Ir Ir F F F F F F Ir Ir F F F F F F Ir Ir F F F F F F Ir Ir F F F F F F Ir Ir F F F F F F Ir Ir F F F F F F Ir Ir F F F F F F Ir Ir F F F F F F Ir Ir F F F F F F Ir Ir F F F F F F Ir Ir F F F F F F Ir Ir F F F F F F Ir Ir F F F F F F Ir Ir F F F F F F Ir Ir F F F F F F Ir Ir F F F F F F Ir Ir F F F F F F Ir Ir F F F", "substrate_atoms": 80, "positions_from_the_learned_potential_A": [[-9.61, 2.34, 7.54], [-11.53, 1.2, 6.94], [-11.53, 0.0, 8.99], [-9.61, 4.08, 9.08], [-9.61, 2.7, 11.01], [-11.53, 1.34, 10.97], [-11.53, 0.0, 12.91], [-9.61, 4.08, 12.91], [-9.61, 2.72, 14.83], [-11.53, 1.36, 14.83], [-11.53, 0.0, 16.75], [-9.61, 4.08, 16.75], [-9.61, 2.72, 18.67], [-11.53, 1.36, 18.67], [-11.47, 5.39, 20.51], [-9.58, 4.02, 20.69], [-9.67, 2.65, 22.72], [-11.57, 1.38, 22.36], [-11.7, 5.14, 23.89], [-9.91, 4.0, 24.73], [-5.77, 2.34, 7.54], [-7.69, 1.2, 6.94], [-7.69, 0.0, 8.99], [-5.77, 4.08, 9.08], [-5.76, 2.7, 11.01], [-7.69, 1.34, 10.97], [-7.69, 0.0, 12.91], [-5.76, 4.08, 12.91], [-5.76, 2.72, 14.83], [-7.69, 1.36, 14.83], [-7.69, 0.0, 16.75], [-5.76, 4.08, 16.75], [-5.76, 2.72, 18.67], [-7.69, 1.36, 18.67], [-7.67, 5.42, 20.6], [-5.77, 4.03, 20.72], [-5.77, 2.66, 22.78], [-7.72, 1.33, 22.55], [-7.89, 5.23, 24.32], [-5.73, 4.14, 24.72], [-1.93, 2.34, 7.54], [-3.85, 1.2, 6.94], [-3.84, 0.0, 8.99], [-1.92, 4.08, 9.08], [-1.92, 2.7, 11.01], [-3.84, 1.34, 10.97], [-3.84, 0.0, 12.91], [-1.92, 4.08, 12.91], [-1.92, 2.72, 14.83], [-3.84, 1.36, 14.83], [-3.84, 0.0, 16.75], [-1.92, 4.08, 16.75], [-1.92, 2.72, 18.67], [-3.84, 1.36, 18.67], [-3.85, 5.43, 20.59], [-1.95, 4.04, 20.65], [-1.85, 2.72, 22.67], [-3.8, 1.37, 22.5], [-3.72, 5.3, 24.26], [-1.59, 4.2, 24.6], [-13.46, 2.34, 7.54], [-0.01, 1.2, 6.94], [-0.0, 0.0, 8.99], [-13.45, 4.08, 9.08], [-13.45, 2.7, 11.01], [-0.0, 1.34, 10.97], [0.0, 0.0, 12.91], [-13.45, 4.08, 12.91], [-13.45, 2.72, 14.83], [0.0, 1.36, 14.83], [0.0, 0.0, 16.75], [-13.45, 4.08, 16.75], [-13.45, 2.72, 18.67], [0.0, 1.36, 18.67], [-0.05, 5.39, 20.5], [-13.44, 4.13, 20.48], [-13.47, 2.75, 22.33], [-15.35, 1.4, 22.29], [-15.04, 5.35, 23.99], [-13.45, 3.8, 24.35], [-4.98, 1.14, 46.82], [-2.3, 0.42, 45.72], [-1.58, 3.14, 45.75], [-0.67, 1.43, 45.12], [-3.21, 4.16, 45.11], [-4.13, 2.43, 44.55], [-4.9, 5.15, 44.54], [-2.45, 4.42, 43.31], [-1.6, 1.72, 43.3], [-4.99, 3.67, 42.1], [-4.24, 0.96, 42.1], [-3.33, 4.68, 41.51], [-0.76, 1.96, 41.5], [-1.66, 0.25, 40.91], [-2.43, 2.96, 40.91], [-5.01, 2.19, 39.71], [-4.21, 4.9, 39.71], [-2.43, 1.41, 38.51], [-1.66, 4.13, 38.52], [-0.76, 2.41, 37.93], [-3.32, 5.12, 37.92], [-4.22, 3.4, 37.34], [-4.99, 0.69, 37.34], [-2.44, 5.35, 36.14], [-1.64, 2.63, 36.14], [-4.99, 4.57, 34.94], [-4.22, 1.85, 34.95], [-3.33, 0.13, 34.36], [-0.76, 2.85, 34.35], [-1.66, 1.13, 33.77], [-2.43, 3.85, 33.76], [-5.01, 3.07, 32.57], [-4.21, 0.35, 32.57], [-2.43, 2.29, 31.37], [-1.66, 5.01, 31.38], [-0.75, 3.3, 30.76], [-3.33, 0.58, 30.79], [-4.23, 4.31, 30.18], [-4.97, 1.59, 30.18], [-2.53, 0.85, 29.0], [-1.49, 3.52, 28.94], [-5.2, 0.07, 27.73], [-4.29, 2.85, 27.67], [-3.5, 1.07, 27.27], [-1.05, 3.76, 26.83], [-1.84, 1.94, 26.55], [-2.85, 4.65, 26.91], [-4.21, 1.33, 25.43], [-10.1, 1.14, 46.82], [-7.43, 0.42, 45.72], [-6.7, 3.14, 45.75], [-5.79, 1.43, 45.12], [-8.34, 4.16, 45.11], [-9.25, 2.43, 44.55], [-10.02, 5.15, 44.54], [-7.57, 4.42, 43.31], [-6.72, 1.72, 43.3], [-10.11, 3.67, 42.1], [-9.36, 0.96, 42.1], [-8.46, 4.68, 41.51], [-5.89, 1.96, 41.5], [-6.78, 0.25, 40.91], [-7.55, 2.96, 40.91], [-10.13, 2.19, 39.71], [-9.33, 4.9, 39.71], [-7.55, 1.41, 38.51], [-6.78, 4.13, 38.52], [-5.89, 2.41, 37.93], [-8.45, 5.12, 37.92], [-9.35, 3.4, 37.34], [-10.11, 0.69, 37.34], [-7.57, 5.35, 36.14], [-6.77, 2.63, 36.14], [-10.12, 4.57, 34.94], [-9.34, 1.85, 34.95], [-8.45, 0.13, 34.36], [-5.88, 2.85, 34.35], [-6.78, 1.13, 33.77], [-7.55, 3.85, 33.76], [-10.13, 3.07, 32.57], [-9.33, 0.35, 32.57], [-7.55, 2.29, 31.37], [-6.78, 5.01, 31.38], [-5.88, 3.3, 30.78], [-8.45, 0.58, 30.79], [-9.34, 4.3, 30.18], [-10.09, 1.59, 30.16], [-7.59, 0.84, 29.03], [-6.67, 3.51, 28.96], [-10.06, 0.06, 27.69], [-9.22, 2.82, 27.68], [-8.39, 1.07, 27.22], [-5.94, 3.76, 27.0], [-6.71, 1.96, 26.54], [-7.69, 4.7, 26.66], [-8.86, 1.27, 25.3], [-15.23, 1.14, 46.82], [-12.55, 0.42, 45.72], [-11.83, 3.14, 45.75], [-10.92, 1.43, 45.12], [-13.46, 4.16, 45.11], [-14.38, 2.43, 44.55], [-15.15, 5.15, 44.54], [-12.7, 4.42, 43.31], [-11.85, 1.72, 43.3], [-15.24, 3.67, 42.1], [-14.48, 0.96, 42.1], [-13.58, 4.68, 41.51], [-11.01, 1.96, 41.5], [-11.91, 0.25, 40.91], [-12.68, 2.96, 40.91], [-15.25, 2.19, 39.71], [-14.45, 4.9, 39.71], [-12.68, 1.41, 38.51], [-11.9, 4.13, 38.52], [-11.01, 2.41, 37.93], [-13.57, 5.12, 37.92], [-14.47, 3.4, 37.34], [-15.24, 0.69, 37.34], [-12.69, 5.35, 36.14], [-11.89, 2.63, 36.14], [-15.24, 4.57, 34.94], [-14.47, 1.85, 34.95], [-13.57, 0.13, 34.36], [-11.01, 2.85, 34.35], [-11.91, 1.13, 33.77], [-12.68, 3.85, 33.76], [-15.25, 3.07, 32.57], [-14.45, 0.35, 32.57], [-12.68, 2.29, 31.37], [-11.9, 5.01, 31.38], [-11.0, 3.31, 30.76], [-13.58, 0.59, 30.75], [-14.49, 4.32, 30.14], [-15.22, 1.6, 30.14], [-12.82, 0.91, 28.91], [-11.73, 3.57, 28.9], [-0.04, 0.06, 27.41], [-14.65, 2.84, 27.29], [-13.66, 1.08, 27.07], [-10.86, 3.76, 26.99], [-11.88, 2.02, 26.53], [-12.6, 4.8, 26.67], [-14.5, 1.25, 25.26]], "relaxed_positions_A": [[-9.61, 2.34, 7.54], [-11.53, 1.2, 6.94], [-11.53, 0.0, 8.99], [-9.61, 4.08, 9.08], [-9.61, 2.7, 11.01], [-11.53, 1.34, 10.97], [-11.53, 0.0, 12.91], [-9.61, 4.08, 12.91], [-9.61, 2.72, 14.83], [-11.53, 1.36, 14.83], [-11.53, 0.0, 16.75], [-9.61, 4.08, 16.75], [-9.61, 2.72, 18.67], [-11.53, 1.36, 18.67], [-11.48, 5.4, 20.53], [-9.59, 4.03, 20.69], [-9.67, 2.67, 22.72], [-11.57, 1.38, 22.39], [-11.72, 5.15, 23.92], [-9.92, 4.01, 24.75], [-5.77, 2.34, 7.54], [-7.69, 1.2, 6.94], [-7.69, 0.0, 8.99], [-5.77, 4.08, 9.08], [-5.76, 2.7, 11.01], [-7.69, 1.34, 10.97], [-7.69, 0.0, 12.91], [-5.76, 4.08, 12.91], [-5.76, 2.72, 14.83], [-7.69, 1.36, 14.83], [-7.69, 0.0, 16.75], [-5.76, 4.08, 16.75], [-5.76, 2.72, 18.67], [-7.69, 1.36, 18.67], [-7.68, 5.42, 20.6], [-5.77, 4.03, 20.72], [-5.76, 2.67, 22.77], [-7.72, 1.32, 22.56], [-7.9, 5.21, 24.34], [-5.73, 4.14, 24.72], [-1.93, 2.34, 7.54], [-3.85, 1.2, 6.94], [-3.84, 0.0, 8.99], [-1.92, 4.08, 9.08], [-1.92, 2.7, 11.01], [-3.84, 1.34, 10.97], [-3.84, 0.0, 12.91], [-1.92, 4.08, 12.91], [-1.92, 2.72, 14.83], [-3.84, 1.36, 14.83], [-3.84, 0.0, 16.75], [-1.92, 4.08, 16.75], [-1.92, 2.72, 18.67], [-3.84, 1.36, 18.67], [-3.86, 5.43, 20.59], [-1.95, 4.05, 20.65], [-1.86, 2.75, 22.67], [-3.79, 1.37, 22.51], [-3.72, 5.29, 24.28], [-1.59, 4.21, 24.6], [-13.46, 2.34, 7.54], [-0.01, 1.2, 6.94], [-0.0, 0.0, 8.99], [-13.45, 4.08, 9.08], [-13.45, 2.7, 11.01], [-0.0, 1.34, 10.97], [0.0, 0.0, 12.91], [-13.45, 4.08, 12.91], [-13.45, 2.72, 14.83], [0.0, 1.36, 14.83], [0.0, 0.0, 16.75], [-13.45, 4.08, 16.75], [-13.45, 2.72, 18.67], [0.0, 1.36, 18.67], [-0.04, 5.4, 20.51], [-13.44, 4.13, 20.49], [-13.46, 2.77, 22.36], [-15.35, 1.42, 22.31], [-15.06, 5.35, 23.99], [-13.46, 3.81, 24.39], [-4.96, 1.15, 46.78], [-2.29, 0.43, 45.69], [-1.56, 3.15, 45.71], [-0.65, 1.44, 45.08], [-3.19, 4.17, 45.07], [-4.11, 2.44, 44.52], [-4.88, 5.16, 44.5], [-2.43, 4.43, 43.27], [-1.58, 1.73, 43.27], [-4.97, 3.68, 42.07], [-4.22, 0.96, 42.07], [-3.31, 4.69, 41.47], [-0.75, 1.97, 41.47], [-1.64, 0.26, 40.87], [-2.41, 2.97, 40.87], [-4.99, 2.2, 39.68], [-4.19, 4.91, 39.68], [-2.41, 1.42, 38.48], [-1.64, 4.14, 38.48], [-0.75, 2.42, 37.89], [-3.3, 5.13, 37.89], [-4.2, 3.41, 37.3], [-4.97, 0.7, 37.3], [-2.43, 5.36, 36.11], [-1.63, 2.64, 36.1], [-4.97, 4.58, 34.9], [-4.2, 1.86, 34.91], [-3.31, 0.14, 34.32], [-0.74, 2.86, 34.32], [-1.64, 1.14, 33.73], [-2.41, 3.86, 33.73], [-4.99, 3.08, 32.53], [-4.19, 0.36, 32.53], [-2.41, 2.3, 31.33], [-1.64, 5.02, 31.34], [-0.73, 3.31, 30.73], [-3.31, 0.59, 30.77], [-4.21, 4.31, 30.16], [-4.96, 1.59, 30.16], [-2.49, 0.83, 28.98], [-1.5, 3.51, 28.93], [-5.2, 0.05, 27.75], [-4.31, 2.82, 27.7], [-3.51, 1.05, 27.28], [-1.06, 3.76, 26.84], [-1.87, 1.95, 26.57], [-2.86, 4.64, 26.95], [-4.26, 1.33, 25.46], [-10.08, 1.15, 46.78], [-7.41, 0.43, 45.69], [-6.68, 3.15, 45.71], [-5.77, 1.44, 45.08], [-8.32, 4.17, 45.07], [-9.23, 2.44, 44.52], [-10.01, 5.16, 44.5], [-7.55, 4.43, 43.27], [-6.7, 1.73, 43.27], [-10.09, 3.68, 42.07], [-9.34, 0.96, 42.07], [-8.44, 4.69, 41.47], [-5.87, 1.97, 41.47], [-6.77, 0.26, 40.87], [-7.53, 2.97, 40.87], [-10.11, 2.2, 39.68], [-9.31, 4.91, 39.68], [-7.54, 1.42, 38.48], [-6.76, 4.14, 38.48], [-5.87, 2.42, 37.89], [-8.43, 5.13, 37.89], [-9.33, 3.41, 37.3], [-10.1, 0.7, 37.3], [-7.55, 5.36, 36.11], [-6.75, 2.64, 36.1], [-10.1, 4.58, 34.9], [-9.32, 1.86, 34.91], [-8.43, 0.14, 34.32], [-5.87, 2.86, 34.32], [-6.77, 1.14, 33.73], [-7.53, 3.86, 33.73], [-10.11, 3.08, 32.53], [-9.31, 0.36, 32.53], [-7.54, 2.3, 31.33], [-6.76, 5.02, 31.34], [-5.87, 3.3, 30.75], [-8.43, 0.59, 30.77], [-9.32, 4.3, 30.16], [-10.08, 1.6, 30.14], [-7.55, 0.82, 29.01], [-6.69, 3.51, 28.95], [-10.06, 0.04, 27.71], [-9.23, 2.8, 27.71], [-8.4, 1.06, 27.23], [-5.94, 3.75, 26.99], [-6.72, 1.95, 26.56], [-7.69, 4.7, 26.69], [-8.88, 1.28, 25.32], [-15.21, 1.15, 46.78], [-12.53, 0.43, 45.69], [-11.81, 3.15, 45.71], [-10.9, 1.44, 45.08], [-13.44, 4.17, 45.07], [-14.36, 2.44, 44.52], [-15.13, 5.16, 44.5], [-12.68, 4.43, 43.27], [-11.83, 1.73, 43.27], [-15.22, 3.68, 42.07], [-14.46, 0.96, 42.07], [-13.56, 4.69, 41.47], [-10.99, 1.97, 41.47], [-11.89, 0.26, 40.87], [-12.66, 2.97, 40.87], [-15.23, 2.2, 39.68], [-14.43, 4.91, 39.68], [-12.66, 1.42, 38.48], [-11.89, 4.14, 38.48], [-10.99, 2.42, 37.89], [-13.55, 5.13, 37.89], [-14.45, 3.41, 37.3], [-15.22, 0.7, 37.3], [-12.67, 5.36, 36.11], [-11.87, 2.64, 36.1], [-15.22, 4.58, 34.9], [-14.45, 1.86, 34.91], [-13.55, 0.14, 34.32], [-10.99, 2.86, 34.32], [-11.89, 1.14, 33.73], [-12.66, 3.86, 33.73], [-15.23, 3.08, 32.53], [-14.43, 0.36, 32.53], [-12.66, 2.3, 31.33], [-11.89, 5.02, 31.34], [-10.98, 3.31, 30.73], [-13.56, 0.6, 30.73], [-14.46, 4.32, 30.12], [-15.2, 1.61, 30.11], [-12.78, 0.91, 28.89], [-11.74, 3.57, 28.89], [-0.03, 0.04, 27.43], [-14.68, 2.81, 27.33], [-13.66, 1.08, 27.08], [-10.85, 3.75, 26.98], [-11.88, 2.0, 26.55], [-12.61, 4.79, 26.74], [-14.55, 1.25, 25.29]], "largest_force_eV_per_A": 0.018}, "notes_on_the_results": {"warnings": ["Alone, the slab of IrF₃ has states deep in its gap, as a face that isn't fully reconstructed does. Its bare levels, the dipole and the work may therefore be far from a real surface's, and so may the line-up where the crystals hardly bond."]}, "run_times": ["structure search with the learned potential PET-MAD and D3 (224 atoms): 945 s on 16 vCPUs (AMD EPYC).", "r²SCAN+rVV10 potentials and edges of a bulk crystal in our DFT code, 2 runs (2 to 8 atoms): 3 to 5 s each on 16 vCPUs (AMD EPYC).", "HSE06 band edges of a bulk crystal in our DFT code, 2 runs (2 to 8 atoms): 8 to 9 s each on 16 vCPUs (AMD EPYC, Intel Xeon).", "r²SCAN+rVV10 relaxation of a slab in our DFT code, 3 runs (80 to 224 atoms): 39 to 1,058 s each on 16 vCPUs (AMD EPYC, Intel Xeon).", "r²SCAN+rVV10 single point of a slab in our DFT code, 3 runs (80 to 224 atoms): 68 to 416 s each on 16 vCPUs (AMD EPYC, Intel Xeon)."]}